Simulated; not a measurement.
{"title": "H dissolved in IrSi, between its sites and at its vacancies", "series": ["H in silicides, at vacancies", "H in silicides, between the sites", "Light impurities in IrSi, at Ir vacancies", "Light impurities in IrSi, at Si vacancies", "Light impurities in IrSi, between the sites"], "method": "Plane-wave PAW DFT in VASP 6.6.1, in a neutral periodic cell of the ideal crystal, of fixed size, with no spin–orbit coupling. The supercells have no spin, though PBEsol tested the guest's main structures for a moment. The learned potentials PET-OMat-S 1.0 and PET-MAD-S 1.6 proposed structures and shaped the optimiser's steps, and give none of the values. r²SCAN relaxed them with quicker settings: a coarse 2×2×2 k-mesh, a smearing of 0.2 eV, a cutoff of 400 eV, and softer PAW datasets, some with fewer semicore shells. Those also gave the guest's force constants, by central differences with the host held still. Its final energies are single points at 500 eV, with the recommended or harder datasets, on a 5×5×5 mesh in the coarse mesh's density (Harris's energy), extrapolated from a smearing of 0.1 eV to none. For those each structure was given any symmetry that it had within 0.1 Å, and stretched to those datasets' lattice, which was relaxed at 800 eV. r²SCAN+rVV10, PBEsol and RPBE gave single points at those structures on the coarse mesh, stretched to each one's own lattice (for r²SCAN+rVV10 only to first order, by the pressure), and take r²SCAN's correction for the mesh and its force constants. Each relaxed its own gases and elements.", "search": "Each potential relaxed the guest from starts all over the crystal and within 2.8 Å of each vacancy, and shook the lowest forms. Forms with a neighbour of another element in the vacancy, and the guest at that neighbour's site, were also sought. r²SCAN screened the unlike low ones by single points, and relaxed the likeliest. A lower form can be missed, and the guest meets no other defect or guest. Twenty random cases were searched again, harder and from another seed but with the same potentials. They gave no lower interstitial, and one trap that was 0.04 eV lower. ", "definitions": "A solution energy is that of putting one guest atom in the crystal, in the lowest form found, and is positive where that costs energy. It's static unless it has the zero-point energies, of the guest and the gas alone. At a vacancy the guest may take the empty site or lie beside it, and the removed atom joins its own pure element (face-centred cubic Ir; diamond-cubic Si), so those energies are lower in a crystal that is poor in that element, and the sites are not for one equilibrium. A binding energy is that gained when an interstitial guest meets a vacancy that is already there. A solubility is the guests per host atom in equilibrium with 1 bar of each named gas, for an ideal gas and guests that don't meet. Above about −2 it only says how far the guest's activity must fall for the solution to be dilute, and any compound that the guest forms with the host would cap it. Values at a temperature count the guest's own harmonic vibrations and its equivalent places, but not the host's vibrations, expansion, melting or changes of phase, which can be worth a decade or two. A relaxation volume is the defect's swelling of the crystal at a fixed shape: the rise in the cell's pressure times its volume, over the bulk modulus for an even scaling of the perfect crystal. A free crystal's can differ much where the crystal is anisotropic or its atoms shift under pressure, and a small one even in sign. The strain energy is roughly what the even swelling would release, and hasn't been taken off.", "known_errors": "We found no sound measurement for this sort of guest and host, so these values are unchecked. In tests, a still finer mesh moved solution and binding energies by up to 0.07 eV (6%) in eight cases, harder datasets at 600 eV by up to 0.04 eV (1%) in six, and a self-consistent density moved five solution energies by up to 0.03 eV (1%). Seventeen metals' vacancies were within 3% of a second program's. The fine mesh's own correction can be 0.6 eV (20 to 60%), so the other methods, which borrow it, aren't wholly independent. The cell's size wasn't tested. Relaxation volumes come from the coarse mesh, and were up to 12% off for five interstitials, and probably about 20% for copper's vacancy, though one doubtful test gave 50%.", "host": {"name": "IrSi", "structure": "MnP type", "space_group": "Pnma (62)", "r²SCAN lattice constants, Å": [5.548, 3.262, 6.273], "r²SCAN bulk modulus, under a uniform stretch with no relaxation, GPa": 263, "supercell": "96 sites, about 12 Å or more from their images", "formation energy, eV per atom": {"r²SCAN": -0.74, "r²SCAN+rVV10": -0.74, "PBEsol": -0.74, "RPBE": -0.68}, "r²SCAN mean Bader charges, e": {"Ir": -1.24, "Si": 1.24}}, "forms": {"as an interstitial": {"solution energy, eV": {"from H₂ gas": {"static": {"r²SCAN": 0.61, "r²SCAN+rVV10": 0.59, "PBEsol": 0.44, "RPBE": 0.72}, "with zero-point energies": {"r²SCAN": 0.63, "r²SCAN+rVV10": 0.6, "PBEsol": 0.43, "RPBE": 0.73}}}, "agreement": "r²SCAN, r²SCAN+rVV10, PBEsol and RPBE put the static solution energy from H₂ gas from 0.44 to 0.72 eV, a spread of 46% of r²SCAN's value.", "log₁₀ of the solubility in this form": {"under H₂": {"100 °C": {"r²SCAN": -11.2, "r²SCAN+rVV10": -10.9, "PBEsol": -8.7, "RPBE": -12.7}, "400 °C": {"r²SCAN": -7.6, "r²SCAN+rVV10": -7.4, "PBEsol": -6.2, "RPBE": -8.4}, "800 °C": {"r²SCAN": -5.9, "r²SCAN+rVV10": -5.8, "PBEsol": -5.0, "RPBE": -6.4}}}, "r²SCAN's lowest form": {"note": "This is the lowest form only without vibrations. With zero-point energies one whose nearest atoms are 3 Ir and 2 Si lies 0.01 eV under it, and the values with vibrations count that one.", "form": "The guest lies 1.63 Å from the nearest site, which is one of Ir.", "guest's nearest atoms' distances, Å": {"Ir": [1.77, 1.77], "Si": [1.82, 2.06]}, "guest's Bader charge, e": -0.14, "guest's Bader volume, Å³": 3.0, "quanta of the guest's vibrations, meV": [62, 125, 142], "relaxation volume, Å³": 2.9, "strain energy of the fixed cell, eV": 0.01, "atoms around the guest (x y z from it, Å)": "Ir -0.02 -1.77 -0.03; Ir -0.02 1.77 -0.03; Si 1.03 0.00 -1.50; Si -1.87 0.00 0.87; Ir -0.03 0.00 2.52; Si 1.75 -1.66 1.65; Si 1.75 1.66 1.65; Si -1.02 1.65 -2.29; Si -1.02 -1.65 -2.29; Ir 2.74 1.64 -0.61; Ir 2.74 -1.64 -0.61; Ir -2.79 1.66 -0.59; Ir -2.79 -1.66 -0.59"}, "other low forms": [{"static energy over that form, eV": {"r²SCAN": 0.03, "r²SCAN+rVV10": 0.03, "PBEsol": 0.0, "RPBE": 0.02}, "in r²SCAN": {"form": "The guest lies 1.75 Å from the nearest site, which is one of Ir.", "guest's nearest atoms' distances, Å": {"Ir": [1.86, 1.86, 1.95], "Si": [2.11, 2.18]}, "guest's Bader charge, e": -0.05, "guest's Bader volume, Å³": 2.7, "quanta of the guest's vibrations, meV": [48, 91, 94], "relaxation volume, Å³": 2.7, "strain energy of the fixed cell, eV": 0.0, "atoms around the guest (x y z from it, Å)": "Ir 0.21 1.75 0.60; Ir 0.21 -1.75 0.60; Ir 0.24 0.00 -1.94; Si 2.09 0.00 -0.28; Si -0.79 0.00 2.03; Si -1.58 1.69 -1.10; Si -1.58 -1.69 -1.10; Ir -2.55 1.66 1.16; Ir -2.55 -1.66 1.16"}}]}, "at the Ir vacancy": {"lone vacancy's formation energy, eV": {"r²SCAN": 1.85, "r²SCAN+rVV10": 1.92, "PBEsol": 1.81, "RPBE": 1.68}, "solution energy, with the making of the vacancy, eV": {"from H₂ gas": {"static": {"r²SCAN": 1.75, "r²SCAN+rVV10": 1.79, "PBEsol": 1.67, "RPBE": 1.75}, "with zero-point energies": {"r²SCAN": 1.81, "r²SCAN+rVV10": 1.86, "PBEsol": 1.74, "RPBE": 1.82}}}, "binding energy, eV": {"static": {"r²SCAN": 0.72, "r²SCAN+rVV10": 0.71, "PBEsol": 0.58, "RPBE": 0.66}, "with zero-point energies": {"r²SCAN": 0.67, "r²SCAN+rVV10": 0.66, "PBEsol": 0.49, "RPBE": 0.59}}, "agreement": "r²SCAN, r²SCAN+rVV10, PBEsol and RPBE put the static binding energy from 0.58 to 0.72 eV, a spread of 19% of r²SCAN's value.", "log₁₀ of the vacancies per host atom that would trap half of the guests": {"100 °C": {"r²SCAN": -9.1, "r²SCAN+rVV10": -8.9, "PBEsol": -6.8, "RPBE": -8.1}, "400 °C": {"r²SCAN": -4.9, "r²SCAN+rVV10": -4.9, "PBEsol": -3.7, "RPBE": -4.4}, "800 °C": {"r²SCAN": -3.0, "r²SCAN+rVV10": -2.9, "PBEsol": -2.2, "RPBE": -2.7}}, "in r²SCAN": {"form": "The guest lies 1.2 Å from the nearest site, which is one of Ir. Site with no atom of its own within 0.7 Å: Ir (1.2 Å from the guest).", "guest's nearest atoms' distances, Å": {"Ir": [1.64], "Si": [1.89]}, "guest's Bader charge, e": -0.21, "guest's Bader volume, Å³": 4.9, "quanta of the guest's vibrations, meV": [68, 88, 247], "relaxation volume, Å³": -0.6, "strain energy of the fixed cell, eV": 0.0, "atoms around the guest (x y z from it, Å)": "Ir 1.63 0.00 -0.18; Si 0.30 0.00 1.87; Si 0.78 1.70 -1.60; Si 0.78 -1.70 -1.60; Si -2.02 1.65 0.69; Si -2.02 -1.65 0.69; Si -2.61 0.00 -2.30; Ir -0.98 -3.26 -0.73; Ir -0.98 3.26 -0.73; Ir 1.80 1.81 2.39; Ir 1.80 -1.81 2.39; Ir -0.98 1.68 2.90; Ir -0.98 -1.68 2.90"}}, "at the Si vacancy": {"lone vacancy's formation energy, eV": {"r²SCAN": 3.52, "r²SCAN+rVV10": 3.64, "PBEsol": 3.63, "RPBE": 3.22}, "solution energy, with the making of the vacancy, eV": {"from H₂ gas": {"static": {"r²SCAN": 2.95, "r²SCAN+rVV10": 3.02, "PBEsol": 2.92, "RPBE": 2.88}, "with zero-point energies": {"r²SCAN": 3.01, "r²SCAN+rVV10": 3.08, "PBEsol": 2.99, "RPBE": 2.94}}}, "binding energy, eV": {"static": {"r²SCAN": 1.18, "r²SCAN+rVV10": 1.21, "PBEsol": 1.15, "RPBE": 1.06}, "with zero-point energies": {"r²SCAN": 1.13, "r²SCAN+rVV10": 1.16, "PBEsol": 1.07, "RPBE": 1.01}}, "agreement": "r²SCAN, r²SCAN+rVV10, PBEsol and RPBE put the static binding energy from 1.06 to 1.21 eV, a spread of 13% of r²SCAN's value.", "log₁₀ of the vacancies per host atom that would trap half of the guests": {"100 °C": {"r²SCAN": -15.3, "r²SCAN+rVV10": -15.7, "PBEsol": -14.6, "RPBE": -13.6}, "400 °C": {"r²SCAN": -8.4, "r²SCAN+rVV10": -8.6, "PBEsol": -8.0, "RPBE": -7.4}, "800 °C": {"r²SCAN": -5.1, "r²SCAN+rVV10": -5.2, "PBEsol": -4.9, "RPBE": -4.5}}, "in r²SCAN": {"form": "The guest lies 0.98 Å from the nearest site, which is one of Si. Site with no atom of its own within 0.7 Å: Si (1.0 Å from the guest).", "guest's nearest atoms' distances, Å": {"Ir": [1.73, 1.83]}, "guest's Bader charge, e": -0.08, "guest's Bader volume, Å³": 4.2, "quanta of the guest's vibrations, meV": [76, 129, 186], "relaxation volume, Å³": -3.6, "strain energy of the fixed cell, eV": 0.01, "atoms around the guest (x y z from it, Å)": "Ir 1.57 0.00 -0.74; Ir -1.22 0.00 -1.37; Si -2.20 -1.54 0.22; Si -2.20 1.54 0.22; Si 0.54 1.63 -2.21; Si 0.54 -1.63 -2.21; Ir 1.53 -1.71 1.88; Ir 1.53 1.71 1.88; Ir -1.29 1.56 2.47; Ir -1.29 -1.56 2.47; Si -0.23 -3.16 0.97; Si -0.23 3.16 0.97"}}}, "run_times": ["a perfect crystal, relaxed in r²SCAN in VASP, 4 runs (1 to 8 atoms): 74 to 867 s each on 32 vCPUs (AMD EPYC, Intel Xeon).", "a perfect crystal, relaxed in PBEsol in VASP, 3 runs (1 to 8 atoms): 35 to 683 s each on 32 vCPUs (AMD EPYC).", "a perfect crystal, relaxed in RPBE in VASP, 3 runs (1 to 8 atoms): 33 to 605 s each on 32 vCPUs (AMD EPYC, Intel Xeon).", "a perfect crystal, relaxed in r²SCAN+rVV10 in VASP, 3 runs (1 to 8 atoms): 77 to 1,125 s each on 32 vCPUs (AMD EPYC).", "a reference gas, relaxed in r²SCAN in VASP, with its vibrations (2 atoms): 197 s on 16 vCPUs (AMD EPYC).", "a reference gas, relaxed in PBEsol in VASP, with its vibrations (2 atoms): 195 s on 16 vCPUs (AMD EPYC).", "a reference gas, relaxed in RPBE in VASP, with its vibrations (2 atoms): 90 s on 16 vCPUs (AMD EPYC).", "a reference gas, relaxed in r²SCAN+rVV10 in VASP, with its vibrations (2 atoms): 550 s on 16 vCPUs (AMD EPYC).", "single points in r²SCAN and r²SCAN+rVV10 in VASP, with Bader charges by critic2, and r²SCAN's levels on the fine mesh, 12 runs (95 to 97 atoms): 1,524 to 6,312 s each on 32 vCPUs (AMD EPYC, Intel Xeon).", "a PBEsol single point in VASP, on the coarse mesh, 12 runs (95 to 97 atoms): 319 to 540 s each on 16 vCPUs (AMD EPYC, Intel Xeon).", "a RPBE single point in VASP, on the coarse mesh, 12 runs (95 to 97 atoms): 350 to 589 s each on 16 vCPUs (AMD EPYC, Intel Xeon).", "a search for forms and paths with the learned potential PET-OMat-S 1.0, which only proposes structures (97 atoms): 640 s on 8 vCPUs (AMD EPYC).", "a search for forms and paths with the learned potential PET-MAD-S 1.6, which only proposes structures (97 atoms): 963 s on 8 vCPUs (AMD EPYC).", "the choice of the next runs, with any further paths from the learned potential PET-OMat-S 1.0, 8 runs: 2 to 66 s each on 4 vCPUs (AMD EPYC, Intel Xeon).", "a r²SCAN single point in VASP, to screen a proposed structure, 41 runs (95 to 97 atoms): 303 to 775 s each on 16 vCPUs (AMD EPYC, Intel Xeon).", "a r²SCAN relaxation in VASP, with the guest's force constants, 6 runs (96 to 97 atoms): 997 to 1,476 s each on 32 vCPUs (AMD EPYC, Intel Xeon).", "a r²SCAN search for a saddle in VASP, with the guest's force constants and a descent to its ends, 6 runs (97 atoms): 1,208 to 3,294 s each on 32 vCPUs (AMD EPYC, Intel Xeon).", "PBEsol single points in VASP, with and without spin, 4 runs (96 to 97 atoms): 1,121 to 1,400 s each on 16 vCPUs (AMD EPYC).", "a search for single sites' forms with the learned potential PET-MAD-S 1.6, which only proposes structures, 2 runs (95 atoms): 668 to 902 s each on 4 vCPUs (AMD EPYC).", "a search for single sites' forms with the learned potential PET-OMat-S 1.0, which only proposes structures, 2 runs (95 atoms): 677 to 725 s each on 4 vCPUs (AMD EPYC).", "a r²SCAN relaxation in VASP, 2 runs (95 atoms): 833 to 887 s each on 32 vCPUs (AMD EPYC, Intel Xeon).", "a search for the guest's forms at a vacancy with the learned potential PET-OMat-S 1.0, which only proposes structures, 4 runs (96 atoms): 146 to 256 s each on 8 vCPUs (AMD EPYC, Intel Xeon).", "a search for the guest's forms at a vacancy with the learned potential PET-MAD-S 1.6, which only proposes structures, 2 runs (96 atoms): 139 to 214 s each on 8 vCPUs (AMD EPYC, Intel Xeon)."]}